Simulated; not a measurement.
{"formula": "Sr6RhZn2", "space_group": "P2_1/c", "property": "orbital make-up of the electronic states", "method": {"name": "r²SCAN, with Löwdin's projections of the states", "program": "our DFT code", "known_error": "In our tests on 61 crystals, our DFT code and VASP agreed within 0.05 eV on a centre and 1 point on a share nine times in ten, but another choice of orbitals often changes a share by 10 to 60% of itself, and typically moves a centre by 0.1 eV, or by 0.3 for an early metal's d and 0.7 for a metal's p."}, "notes": ["Our DFT code projects the states on free atoms' orbitals, made orthogonal by Löwdin's method, and our own script averages over energy, so counts and shares are approximate."], "caution": "Some of these results are doubtful; see the notes after them.", "values": {"filled_shells": null, "shares_at_the_fermi_level_percent": null}, "structure": {"cell": {"a": 7.401, "b": 8.502, "c": 13.468, "beta": 123.94}, "sites": [["Sr", "4e", 0.1094, 0.0335, 0.2434], ["Sr", "4e", 0.218, 0.6924, 0.0612], ["Sr", "4e", 0.392, 0.166, 0.0638], ["Rh", "2a", 0, 0, 0], ["Zn", "4e", 0.2953, 0.1153, 0.741]], "relaxed_in": "r²SCAN", "starting_structure": "a guess, made by putting other elements into a known structure and scaling its cell"}, "ground_state": {"method": "r²SCAN", "program": "our DFT code", "energy_above_hull_meV_per_atom": 71, "magnetic_order": "ferromagnetic"}, "notes_on_the_results": {"notes": ["A run for this analysis departs from the ground state's: a moment differs by 0.42 μB. So one of the two isn't converged, or they are in different states. For that reason its figures, which follow, don't count as the crystal's values. Filled states per atom, of the shells that this analysis covers, with their centre, and in brackets their mean energies around the 10% and the 90% mark: Rh 4d, 9.2 electrons at −1.82 eV (−2.01 to −1.53); Zn 3d, 10.0 electrons at −7.36 eV (−7.40 to −7.31). Energies are from the Fermi level, and states are counted down to −12 eV, or −17 for Zn 3d. A shell may have gaps between its marks, and a little weight in a distant band can pull either one far out.", "A run for this analysis departs from the ground state's: a moment differs by 0.43 μB. So one of the two isn't converged, or they are in different states. For that reason its figures, which follow, don't count as the crystal's values. States at the Fermi level, per eV and per atom of each element: Sr 4d 0.653, Rh 4d 0.158 and Zn 3d 0.003. So the states there are 61% Sr 4d, 2% Rh 4d and 37% in other orbitals. The d shell of Sr is wide enough to take in part of its neighbours' states, so its share can be too high. All the states, of both spins, per eV and atom: 0.716 at the Fermi level. Below it they average 0.696 over 0.3 eV and 0.586 over 1.5 eV, and above it 0.964 and 1.000. Within 1.5 eV of the Fermi level, and averaged over about 0.1 eV, that density is highest (1.23) at +1.15 eV. It is lowest (0.45) at −1.00 eV.", "The remaining notes are on the crystal's structure and ground state.", "DFT often gives a metal weak moments that the real one lacks, so this one's may not be real."]}, "run_times": {"this_property": ["Our DFT code, r²SCAN single point with density of states, 8 runs (18 atoms, 432-point k-mesh for the density of states, spin-polarised): from 6.9 min (80 k-points) to 36 min (280 k-points) on 16 vCPUs, summing to 2.2 h.", "Of these, the runs added for the analysis of the shells (methods run: r²SCAN) used 15 vCPU-hours.", "Of these, the runs added for the analysis of the Fermi level (methods run: r²SCAN) used 21 vCPU-hours.", "A calculation may also rest on runs that weren't added for it."]}}